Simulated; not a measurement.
{"formula": "OsI2F6", "space_group": "P-1", "property": "orbital make-up of the electronic states", "method": {"name": "r²SCAN+rVV10, with Löwdin's projections of the states", "program": "our DFT code", "known_error": "In our tests on 61 crystals, our DFT code and VASP agreed within 0.05 eV on a centre and 1 point on a share nine times in ten, but another choice of orbitals often changes a share by 10 to 60% of itself, and typically moves a centre by 0.1 eV, or by 0.3 for an early metal's d and 0.7 for a metal's p."}, "notes": ["Our DFT code projects the states on free atoms' orbitals, made orthogonal by Löwdin's method, and our own script averages over energy, so counts and shares are approximate.", "A shell's centre is the mean energy of the middle 80% of its filled states, over all its element's atoms, and its marks are the means around their 10% and 90% points. Its count includes its share of the bonds, so a formally empty shell has one too.", "What a shell has below the lowest energy that is counted, as in the 2s bands of N, O and F, is left out, so its count can be short.", "Energies are from the valence-band top, and states are counted down to −12 eV. A shell may have gaps between its marks, so its centre is a mean and needn't be a level. Weight in a distant band can pull a mark far out, and the centre too.", "The shares of the highest filled and the lowest empty state are means over any states that are degenerate with them. Those within 0.3 eV can differ, since a flatter band nearby can outweigh that state.", "The rest of the states lies in shells that aren't named, such as most elements' outer s, or in no orbital, as between the atoms. Most metals' empty p shells aren't projected on, so their neighbours' counts and shares take in part of that weight.", "These states are calculated without spin–orbit coupling, which would split I 5p and Os 5d.", "The remaining notes are on the crystal's structure and ground state.", "Without a U, the gap in r²SCAN+rVV10 of a compound with moments on an open d shell can be several times too narrow.", "The magnetic orders were compared without spin–orbit coupling, which is strong on Os, and can change which is lowest.", "r²SCAN+rVV10 can choose the wrong magnetic order, or give one to a crystal that really has none."], "values": {"filled_shells": {"Os 5d": {"electrons_per_atom": 5.0, "centre_eV": -4.72, "lower_mark_eV": -7.3, "upper_mark_eV": -0.4}, "I 5p": {"electrons_per_atom": 4.4, "centre_eV": -2.51, "lower_mark_eV": -5.1, "upper_mark_eV": -0.5}, "F 2p": {"electrons_per_atom": 5.5, "centre_eV": -4.38, "lower_mark_eV": -6.8, "upper_mark_eV": -2.7}}, "shares_within_0.3_eV_of_the_valence_band_top_percent": {"I 5p": 78, "F 2p": 11, "Os 5d": 10, "the rest": 1}, "shares_within_0.3_eV_of_the_conduction_band_bottom_percent": {"I 5p": 94, "F 2p": 3, "Os 5d": 2, "the rest": 1}, "shares_of_the_highest_filled_state_percent": {"I 5p": 97, "F 2p": 2}, "shares_of_the_lowest_empty_state_percent": {"I 5p": 90, "F 2p": 4, "Os 5d": 4, "the rest": 1}}, "structure": {"cell": {"a": 5.644, "b": 7.86, "c": 8.142, "alpha": 76.45, "beta": 78.68, "gamma": 80.77}, "sites": [["Os", "2i", 0.0637, 0.2025, 0.1801], ["I", "2i", 0.3875, 0.6135, 0.2655], ["I", "2i", 0.3772, 0.2525, 0.5607], ["F", "2i", 0.0571, 0.6655, 0.0168], ["F", "2i", 0.0764, 0.6231, 0.6915], ["F", "2i", 0.1892, 0.0724, 0.3796], ["F", "2i", 0.2204, 0.9095, 0.7489], ["F", "2i", 0.2185, 0.0271, 0.0612], ["F", "2i", 0.3467, 0.3193, 0.1183]], "relaxed_in": "r²SCAN+rVV10", "starting_structure": "a guess, made by putting other elements into another crystal's structure, and relaxing or resizing it with learned potentials"}, "ground_state": {"method": "r²SCAN+rVV10", "program": "our DFT code", "energy_above_hull_meV_per_atom": 0, "magnetic_order": "antiferromagnetic"}, "run_times": {"this_property": ["Our DFT code, r²SCAN+rVV10 single point with density of states (18 atoms, 96 k-points, 560-point k-mesh for the density of states, spin-polarised): 7.5 min on 16 vCPUs (Intel Xeon)."]}}